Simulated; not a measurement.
{"series": "Thermal ALD from MoF6 and B2H6", "what_changes": "the film or its face", "about": "These values are gathered from the members' own records, and the series may have further members that aren't given here. A pair of members is compared in the methods that have both. The methods disagree on it if two put it in opposite orders, each by more than any stated margin, and it's otherwise too close to tell if one is within that margin. Signs are counted likewise. A percentage is null where the mean size is within the margin. Agreement between methods doesn't show that they're right.", "quantities": [{"quantity": "the lowest temperature at which the film grows, limited or not, in K", "methods_and_checks": ["Our own mean-field simulations of thermal ALD on one face of the film, every 25 °C from 50 to 650 °C, with rate constants from plane-wave DFT: rev-vdW-DF2's structures and vibrations, and each functional's single points. Doses are 10 Pa of the precursor for 2 s and 100 Pa of each co-reactant for 10 s. optB88-vdW is close kin to rev-vdW-DF2, and RPBE has no dispersion, which can give a molecule a false barrier to landing. The model has only the film's own surface and buries free carbon only where a quantity says so, so it can miss the decomposition that ends a real window. It assumes that by-products never return, so that an uphill cycle can run, that a dose of Si or B limits itself, and that just one layer of a compound film can react in a cycle, and mixes freely. It also assumes that H and a co-reactant's own species don't crowd the precursor's, though in DFT's layers they do. Many windows rest on that, so a note gives rev-vdW-DF2's value with shared crowding where it differs. Each cycle has its own list of steps, whose choice can change a carbon-bearing precursor's growth hundreds of times, and decide whether there is any. A full layer can jam, since a step's products need their whole size in it, which can give a false lack of growth. Growth can be very sensitive to those sizes: making one residue 7% smaller cut one cycle's a hundredfold, and giving fragments that differ only in H their own sizes, in place of one, moved some onsets by over 200 K, in several functionals alike. Growth counts as the film's where it's near its composition, the precursor doesn't go on depositing with its residues, and no one foreign solid stays favoured, with over one atom a nm² of its foreign elements on the face, through all the doses (in unlimited growth, the precursor's) of the last cycle, or of most of the last ones where they swing. One usually is after some dose, so a real film may be impure. Growth doesn't count as self-limited where a longer dose of the precursor, or of a co-reactant with Al or Zn, was found to raise the deposit steeply, to several layers. All four functionals put every checked deposition from a halide, a carbonyl or RuO4 too far uphill, by about half of its enthalpy's mean size, so a lack of growth, or etching, may be false even where they agree. This model missed our pass mark against published processes (70% of each outcome right, and temperatures within 50 K, better than guessing their median and 75% in order). So did an earlier version, whose cases guided its changes. It ran at its own doses, on flat faces, and is fitted to no case, but wasn't built blind to any. Growth counted, self-limited or not, at any temperature that the paper tried, unless one foreign solid stayed favoured. The figures are rev-vdW-DF2's. Its new cases are too few for a pass. Of 6 processes that grew the metal, it grew it in 3, but all of those are just old cases with one more dose. In 6 that grew an oxide or a nitride, it grew no metal, but nothing else either. For 7 precursors, its temperatures of decomposition were a mean 219 K from the published ones (42% of the absolute temperature; +162 K with its sign), or 120 K (23%; +40 K) if their carbon can become graphite, against 85 K for guessing their median. Many of the published ones are only upper bounds, and one is disputed. On the old cases, which are no test of the changes, it grew the metal in 19 of the 24 that did (RPBE in 4, and rev-vdW-DF2 in 2 if every adsorbate crowds every other), and wrongly in 3 of the 11 that didn't. It was off by 78 K (16%; +58 K) in 18 lowest reported temperatures of growth, against 47 K for guessing, and by 267 K (50%; +255 K) in 8 of decomposition, or 126 K (24%; +37 K) with graphite, against 86 K. Temperatures outside 50 to 650 °C count as those ends, and without graphite 9 of the 15 precursors didn't decompose below 650 °C. Most of the processes that grew the metal burn the ligands of Ru, Rh or Ir, and none confirms the model's growth from a chloride, or of a silicide or an aluminide. The model also missed our pass mark on published processes for Co, Cu, Ni, Pt, W and four nitrides, with no silicide or aluminide among them. They were listed beforehand, but the model was then changed after runs on closely related cycles, and a few weren't calculated. In rev-vdW-DF2 it grew the metal in 13 of 15 that did (7 if every adsorbate crowds every other, and 4 in RPBE), though two of those were only a Cu precursor's own decomposition. The count stayed at 13 until more of nitrogen's steps were added, which made it 14, but that came after these results had been seen, so the gain is no test. It grew the metal in just 2 of 12 more that had been set aside as poorer tests. It grew a conducting nitride in 2 of 10 that did, and only from 450 °C. Of 28 that gave an oxide, another nitride or nothing, it wrongly grew the conductor in 11 (4 with that crowding), and nothing in 14. With O₂ or O₃ as the only co-reactant, all 12 processes of Co, Cu, Ni and W really gave oxides, but it gave the metal in 7. It was off by a mean 122 K (23% of the absolute temperature; +89 K with its sign) in 11 lowest reported temperatures of growth, most of all on the nitrides, against 79 K for guessing their median. In 11 temperatures of decomposition, many only bounds and none on Cu or Ni, it was off by 264 K (51%; +264 K), or 135 K (26%; +84 K) with graphite, against 66 K. Those figures count as 650 °C the 2 that didn't grow below that, and the 7 that didn't decompose (1 with graphite)."], "members": [{"member": "Mo(110)", "note": "With shared crowding, 823 K. The cycles already deposit from 348 K in rev-vdW-DF2 (solid MoB), 323 K in r²SCAN+rVV10 (solid MoB), 348 K in optB88-vdW (solid MoB) and 498 K in RPBE (solid MoB), and only the favouring of that solid keeps this from counting. How much of it would form wasn't calculated. At 325 °C rev-vdW-DF2 favours solid MoF3 after MoF6, by 0.06 eV an atom; and B after B2H6, by 2.30 eV an atom. The model keeps such atoms on top, for another dose to remove, so a real film may be less pure, or that solid. MoF4 or MoF5 leaves as fast as its vapour pressure in the model allows at 50 to 75 and 200 °C in r²SCAN+rVV10. That rate is an upper bound, and the pressure can be several powers of ten off, so any etching, onset or end of growth there is unsure. ", "rev-vdW-DF2": 523.0, "r²SCAN+rVV10": 348.0, "optB88-vdW": 373.0, "RPBE": 523.0}, {"member": "Mo(111)", "note": "None up to 923 K in rev-vdW-DF2, r²SCAN+rVV10, optB88-vdW and RPBE. MoF5 leaves as fast as its vapour pressure in the model allows at 50 °C in r²SCAN+rVV10. That rate is an upper bound, and the pressure can be several powers of ten off, so any etching, onset or end of growth there is unsure. At 75 °C in RPBE the cycles don't settle, but swing, and their mean is given. Such swings need the model's uniform layer, and may not be real. Near or below the simulated amounts of B* and F*, DFT's layers rebuild the face or react, so their saturation is unsure, and a real face may go on reacting."}, {"member": "Mo(321)", "note": "Perhaps lower in rev-vdW-DF2. With shared crowding, 548 K. The cycles already deposit from 323 K in optB88-vdW (solid MoB), and only the favouring of that solid keeps this from counting. How much of it would form wasn't calculated. At 250 °C rev-vdW-DF2 favours solid MoF3 after MoF6, by 0.09 eV an atom; and B after B2H6, by 2.25 eV an atom. The model keeps such atoms on top, for another dose to remove, so a real film may be less pure, or that solid. In the model all sites are alike, and each fragment and top has the best place that was found, so on this face every site can act as the step's edge, and the terraces have no paths of their own. MoF5 leaves as fast as its vapour pressure in the model allows at 50 to 75 °C in r²SCAN+rVV10; 50 °C in optB88-vdW. That rate is an upper bound, and the pressure can be several powers of ten off, so any etching, onset or end of growth there is unsure. Up to 400 °C the film is etched as MoF5 in only some functionals (350 to 375 °C in RPBE), so that may be their error. Up to 400 °C the film is etched as MoF4 in only some functionals (400 °C in RPBE), so that may be their error. Near or below the simulated amounts of B*, DFT's layers rebuild the face or react, so their saturation is unsure, and a real face may go on reacting.", "rev-vdW-DF2": 323.0, "r²SCAN+rVV10": 423.0, "optB88-vdW": 373.0, "RPBE": 373.0}], "agreement": {"margin": 25.0, "all methods but RPBE": {"on_each_member's_sign": {"agree": 2, "disagree": 0}, "on_each_pair's_order": {"agree": 0, "disagree": 1}}, "all methods": {"on_each_member's_sign": {"agree": 2, "disagree": 0}, "on_each_pair's_order": {"agree": 0, "disagree": 1}}, "r²SCAN+rVV10 against rev-vdW-DF2": {"on_each_member's_sign": {"agree": 2, "disagree": 0}, "on_each_pair's_order": {"agree": 0, "disagree": 1}, "mean_difference": -37.5, "mean_absolute_difference_as_percent_of_the_mean_size": 32.5, "mean_absolute_difference_in_changes_between_members_as_percent_of_their_mean_size": 137.5}, "optB88-vdW against rev-vdW-DF2": {"on_each_member's_sign": {"agree": 2, "disagree": 0}, "on_each_pair's_order": {"agree": 0, "disagree": 0, "too_close_to_tell": 1}, "mean_difference": -50.0, "mean_absolute_difference_as_percent_of_the_mean_size": 23.6, "mean_absolute_difference_in_changes_between_members_as_percent_of_their_mean_size": 100.0}, "RPBE against rev-vdW-DF2": {"on_each_member's_sign": {"agree": 2, "disagree": 0}, "on_each_pair's_order": {"agree": 1, "disagree": 0}, "mean_difference": 25.0, "mean_absolute_difference_as_percent_of_the_mean_size": 5.9, "mean_absolute_difference_in_changes_between_members_as_percent_of_their_mean_size": 25.0}}}, {"quantity": "the width of the film's window of self-limited growth up to 400 °C, in K (25 for each temperature in it)", "methods_and_checks": ["Our own mean-field simulations of thermal ALD on one face of the film, every 25 °C from 50 to 650 °C, with rate constants from plane-wave DFT: rev-vdW-DF2's structures and vibrations, and each functional's single points. Doses are 10 Pa of the precursor for 2 s and 100 Pa of each co-reactant for 10 s. optB88-vdW is close kin to rev-vdW-DF2, and RPBE has no dispersion, which can give a molecule a false barrier to landing. The model has only the film's own surface and buries free carbon only where a quantity says so, so it can miss the decomposition that ends a real window. It assumes that by-products never return, so that an uphill cycle can run, that a dose of Si or B limits itself, and that just one layer of a compound film can react in a cycle, and mixes freely. It also assumes that H and a co-reactant's own species don't crowd the precursor's, though in DFT's layers they do. Many windows rest on that, so a note gives rev-vdW-DF2's value with shared crowding where it differs. Each cycle has its own list of steps, whose choice can change a carbon-bearing precursor's growth hundreds of times, and decide whether there is any. A full layer can jam, since a step's products need their whole size in it, which can give a false lack of growth. Growth can be very sensitive to those sizes: making one residue 7% smaller cut one cycle's a hundredfold, and giving fragments that differ only in H their own sizes, in place of one, moved some onsets by over 200 K, in several functionals alike. Growth counts as the film's where it's near its composition, the precursor doesn't go on depositing with its residues, and no one foreign solid stays favoured, with over one atom a nm² of its foreign elements on the face, through all the doses (in unlimited growth, the precursor's) of the last cycle, or of most of the last ones where they swing. One usually is after some dose, so a real film may be impure. Growth doesn't count as self-limited where a longer dose of the precursor, or of a co-reactant with Al or Zn, was found to raise the deposit steeply, to several layers. All four functionals put every checked deposition from a halide, a carbonyl or RuO4 too far uphill, by about half of its enthalpy's mean size, so a lack of growth, or etching, may be false even where they agree. This model missed our pass mark against published processes (70% of each outcome right, and temperatures within 50 K, better than guessing their median and 75% in order). So did an earlier version, whose cases guided its changes. It ran at its own doses, on flat faces, and is fitted to no case, but wasn't built blind to any. Growth counted, self-limited or not, at any temperature that the paper tried, unless one foreign solid stayed favoured. The figures are rev-vdW-DF2's. Its new cases are too few for a pass. Of 6 processes that grew the metal, it grew it in 3, but all of those are just old cases with one more dose. In 6 that grew an oxide or a nitride, it grew no metal, but nothing else either. For 7 precursors, its temperatures of decomposition were a mean 219 K from the published ones (42% of the absolute temperature; +162 K with its sign), or 120 K (23%; +40 K) if their carbon can become graphite, against 85 K for guessing their median. Many of the published ones are only upper bounds, and one is disputed. On the old cases, which are no test of the changes, it grew the metal in 19 of the 24 that did (RPBE in 4, and rev-vdW-DF2 in 2 if every adsorbate crowds every other), and wrongly in 3 of the 11 that didn't. It was off by 78 K (16%; +58 K) in 18 lowest reported temperatures of growth, against 47 K for guessing, and by 267 K (50%; +255 K) in 8 of decomposition, or 126 K (24%; +37 K) with graphite, against 86 K. Temperatures outside 50 to 650 °C count as those ends, and without graphite 9 of the 15 precursors didn't decompose below 650 °C. Most of the processes that grew the metal burn the ligands of Ru, Rh or Ir, and none confirms the model's growth from a chloride, or of a silicide or an aluminide. The model also missed our pass mark on published processes for Co, Cu, Ni, Pt, W and four nitrides, with no silicide or aluminide among them. They were listed beforehand, but the model was then changed after runs on closely related cycles, and a few weren't calculated. In rev-vdW-DF2 it grew the metal in 13 of 15 that did (7 if every adsorbate crowds every other, and 4 in RPBE), though two of those were only a Cu precursor's own decomposition. The count stayed at 13 until more of nitrogen's steps were added, which made it 14, but that came after these results had been seen, so the gain is no test. It grew the metal in just 2 of 12 more that had been set aside as poorer tests. It grew a conducting nitride in 2 of 10 that did, and only from 450 °C. Of 28 that gave an oxide, another nitride or nothing, it wrongly grew the conductor in 11 (4 with that crowding), and nothing in 14. With O₂ or O₃ as the only co-reactant, all 12 processes of Co, Cu, Ni and W really gave oxides, but it gave the metal in 7. It was off by a mean 122 K (23% of the absolute temperature; +89 K with its sign) in 11 lowest reported temperatures of growth, most of all on the nitrides, against 79 K for guessing their median. In 11 temperatures of decomposition, many only bounds and none on Cu or Ni, it was off by 264 K (51%; +264 K), or 135 K (26%; +84 K) with graphite, against 66 K. Those figures count as 650 °C the 2 that didn't grow below that, and the 7 that didn't decompose (1 with graphite)."], "members": [{"member": "Mo(110)", "note": "With shared crowding, 0 K. At 325 °C rev-vdW-DF2 favours solid MoF3 after MoF6, by 0.06 eV an atom; and B after B2H6, by 2.30 eV an atom. The model keeps such atoms on top, for another dose to remove, so a real film may be less pure, or that solid. MoF4 or MoF5 leaves as fast as its vapour pressure in the model allows at 50 to 75 and 200 °C in r²SCAN+rVV10. That rate is an upper bound, and the pressure can be several powers of ten off, so any etching, onset or end of growth there is unsure. ", "rev-vdW-DF2": 175.0, "r²SCAN+rVV10": 150.0, "optB88-vdW": 225.0, "RPBE": 175.0}, {"member": "Mo(111)", "note": "MoF5 leaves as fast as its vapour pressure in the model allows at 50 °C in r²SCAN+rVV10. That rate is an upper bound, and the pressure can be several powers of ten off, so any etching, onset or end of growth there is unsure. At 75 °C in RPBE the cycles don't settle, but swing, and their mean is given. Such swings need the model's uniform layer, and may not be real. Near or below the simulated amounts of B* and F*, DFT's layers rebuild the face or react, so their saturation is unsure, and a real face may go on reacting.", "rev-vdW-DF2": 0.0, "r²SCAN+rVV10": 0.0, "optB88-vdW": 0.0, "RPBE": 0.0}, {"member": "Mo(321)", "note": "With shared crowding, 150 K. At 250 °C rev-vdW-DF2 favours solid MoF3 after MoF6, by 0.09 eV an atom; and B after B2H6, by 2.25 eV an atom. The model keeps such atoms on top, for another dose to remove, so a real film may be less pure, or that solid. In the model all sites are alike, and each fragment and top has the best place that was found, so on this face every site can act as the step's edge, and the terraces have no paths of their own. MoF5 leaves as fast as its vapour pressure in the model allows at 50 to 75 °C in r²SCAN+rVV10; 50 °C in optB88-vdW. That rate is an upper bound, and the pressure can be several powers of ten off, so any etching, onset or end of growth there is unsure. Up to 400 °C the film is etched as MoF5 in only some functionals (350 to 375 °C in RPBE), so that may be their error. Up to 400 °C the film is etched as MoF4 in only some functionals (400 °C in RPBE), so that may be their error. Near or below the simulated amounts of B*, DFT's layers rebuild the face or react, so their saturation is unsure, and a real face may go on reacting.", "rev-vdW-DF2": 350.0, "r²SCAN+rVV10": 275.0, "optB88-vdW": 325.0, "RPBE": 250.0}], "agreement": {"margin": 25.0, "all methods but RPBE": {"on_each_member's_sign": {"agree": 2, "disagree": 0, "too_close_to_tell": 1}, "on_each_pair's_order": {"agree": 3, "disagree": 0}}, "all methods": {"on_each_member's_sign": {"agree": 2, "disagree": 0, "too_close_to_tell": 1}, "on_each_pair's_order": {"agree": 3, "disagree": 0}}, "r²SCAN+rVV10 against rev-vdW-DF2": {"on_each_member's_sign": {"agree": 2, "disagree": 0, "too_close_to_tell": 1}, "on_each_pair's_order": {"agree": 3, "disagree": 0}, "mean_difference": -33.3, "mean_absolute_difference_as_percent_of_the_mean_size": 19.0, "mean_absolute_difference_in_changes_between_members_as_percent_of_their_mean_size": 21.4}, "optB88-vdW against rev-vdW-DF2": {"on_each_member's_sign": {"agree": 2, "disagree": 0, "too_close_to_tell": 1}, "on_each_pair's_order": {"agree": 3, "disagree": 0}, "mean_difference": 8.33, "mean_absolute_difference_as_percent_of_the_mean_size": 14.3, "mean_absolute_difference_in_changes_between_members_as_percent_of_their_mean_size": 21.4}, "RPBE against rev-vdW-DF2": {"on_each_member's_sign": {"agree": 2, "disagree": 0, "too_close_to_tell": 1}, "on_each_pair's_order": {"agree": 3, "disagree": 0}, "mean_difference": -33.3, "mean_absolute_difference_as_percent_of_the_mean_size": 19.0, "mean_absolute_difference_in_changes_between_members_as_percent_of_their_mean_size": 28.6}}}]}